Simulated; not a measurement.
{"formula": "RaS", "space_group": "Fm-3m", "property": "orbital make-up of the electronic states", "method": {"name": "r²SCAN+rVV10, with Löwdin's projections of the states", "program": "our DFT code", "known_error": "In our tests on 61 crystals, our DFT code and VASP agreed within 0.05 eV on a centre and 1 point on a share nine times in ten, but another choice of orbitals often changes a share by 10 to 60% of itself, and typically moves a centre by 0.1 eV, or by 0.3 for an early metal's d and 0.7 for a metal's p."}, "notes": ["Our DFT code projects the states on free atoms' orbitals, made orthogonal by Löwdin's method, and our own script averages over energy, so counts and shares are approximate.", "A shell's centre is the mean energy of the middle 80% of its filled states, over all its element's atoms, and its marks are the means around their 10% and 90% points. Its count includes its share of the bonds, so a formally empty shell has one too.", "Energies are from the valence-band top, and states are counted down to −17 eV. A shell may have gaps between its marks, so its centre is a mean and needn't be a level. Weight in a distant band can pull a mark far out, and the centre too.", "The shares of the highest filled and the lowest empty state are means over any states that are degenerate with them. Those within 0.3 eV can differ, since a flatter band nearby can outweigh that state.", "The rest of the states lies in shells that aren't named, such as most elements' outer s, or in no orbital, as between the atoms. Most metals' empty p shells aren't projected on, so their neighbours' counts and shares take in part of that weight.", "The empty d shell of Ra is projected on for the shares, and not for the counts.", "The d shell of Ra is wide enough to take in part of the neighbours' states, so its weight in the filled states can be too high.", "The values leave out spin–orbit coupling.", "The remaining notes are on the crystal's structure and ground state.", "Nearly all the compounds of Ra from which the hull is built are copies of like elements' compounds, so a missing competing phase is likelier than usual.", "The gap in r²SCAN+rVV10 is typically 20 to 30% too narrow, by our tests.", "With spin–orbit coupling a gap in r²SCAN+rVV10 is usually too narrow, so it needn't be nearer the real one than the gap without."], "structure": {"cell": {"a": 6.585}, "sites": [["Ra", "4a", 0, 0, 0], ["S", "4b", 0.5, 0.5, 0.5]], "relaxed_in": "r²SCAN+rVV10", "starting_structure": "a guess, made by putting other elements into another crystal's structure, with its cell estimated from like compounds, by learned potentials and a fit to DFT's volumes"}, "values": {"filled_shells": {"S 3p": {"electrons_per_atom": 5.5, "centre_eV": -0.62, "lower_mark_eV": -1.4, "upper_mark_eV": -0.2}}, "shares_within_0.3_eV_of_the_valence_band_top_percent": {"S 3p": 86, "Ra 6d": 9, "the rest": 6}, "shares_within_0.3_eV_of_the_conduction_band_bottom_percent": {"Ra 6d": 96, "S 3p": 2, "the rest": 2}, "shares_of_the_highest_filled_state_percent": {"S 3p": 94, "the rest": 6}, "shares_of_the_lowest_empty_state_percent": {"Ra 6d": 99, "the rest": 1}}, "ground_state": {"method": "r²SCAN+rVV10", "program": "our DFT code", "energy_above_hull_meV_per_atom": 0, "magnetic_order": "none"}, "run_times": {"this_property": ["Our DFT code, r²SCAN+rVV10 single point with density of states, 2 runs (2 atoms, 7×7×7 k-mesh, 15×15×15 k-mesh for the density of states): 11 to 12 s each on 4 vCPUs (Intel Xeon).", "Of these, the runs added for the analysis of the shells (methods run: r²SCAN+rVV10) used 44 vCPU-seconds.", "Of these, the runs added for the analysis of the band edges (methods run: r²SCAN+rVV10) used 48 vCPU-seconds.", "A calculation may also rest on runs that weren't added for it."]}}